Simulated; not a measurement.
{"series": "Adsorption of compounds of W on fluorinated wurtzite ZnO(10-10), with 11.9 F per nm²", "what_changes": "the ligands", "about": "These values are gathered from the members' own records, and the series may have further members that aren't given here. A pair of members is compared in the methods that have both. The methods disagree on it if two put it in opposite orders, each by more than any stated margin, and it's otherwise too close to tell if one is within that margin. Signs are counted likewise. A percentage is null where the mean size is within the margin. Agreement between methods doesn't show that they're right.", "quantities": [{"quantity": "adsorption energy, in eV", "methods_and_checks": ["Plane-wave PAW DFT, with one adsorbate in a periodic slab's cell. A learned potential proposed the poses, r²SCAN+rVV10 relaxed the best, and the other functionals took its lowest structure, which they relaxed again on metals and left as it was elsewhere, so another form may be lower in them. Each value is for the lowest structure found in which the adsorbate stays whole, counted from the clean slab and the free adsorbate, and is negative for binding. A member that reacted in every start, or in effect in its lowest structure, is missing. Reactions weren't searched for and no barrier was calculated, so a member with no remark on a lower product may be only metastable too. Members can also differ in their cell, as each one's coverage shows, and unlike surfaces in their slab's thickness and in how fully they're ended."], "members": [{"member": "WCl5", "note": "0.7 per nm²; W bonded to the surface's O at 1.83 Å, with 1 W–Cl bond much stretched, with 1 Zn–O and 1 Zn–F bonds of the slab opened; counted from a metastable form of the clean slab; the search also met a lower product of a reaction, at -2.42 eV in r²SCAN+rVV10; its class is unchecked against measurements; its own record has a doubt", "r²SCAN+rVV10": -2.27, "rev-vdW-DF2": -1.31, "RPBE-D3": -0.82, "HSE06-D3": -2.02, "ωB97M-V": -2.19}, {"member": "WF6", "note": "0.7 per nm²; W bonded to the surface's O at 1.86 Å, with 1 Zn–O bond of the slab opened; counted from a metastable form of the clean slab; the search also met a lower product of a reaction, at -1.20 eV in r²SCAN+rVV10; its class is unchecked against measurements", "r²SCAN+rVV10": -1.01, "rev-vdW-DF2": -0.08, "RPBE-D3": 0.64, "HSE06-D3": -0.53, "ωB97M-V": -0.83}, {"member": "W(CO)6", "note": "0.7 per nm²; no bond to the surface; counted from a metastable form of the clean slab; its class is unchecked against measurements", "r²SCAN+rVV10": -0.76, "rev-vdW-DF2": -0.45, "RPBE-D3": -0.54, "HSE06-D3": -0.71, "ωB97M-V": -0.75}, {"member": "W(NtBu)2(NMe2)2", "note": "0.5 per nm²; N bonded to the surface's Zn at 1.93 Å, with 1 Zn–O bond of the slab opened; counted from a metastable form of the clean slab; its class is unchecked against measurements", "r²SCAN+rVV10": -2.52, "rev-vdW-DF2": -2.01, "RPBE-D3": -1.97, "HSE06-D3": -2.21, "ωB97M-V": -2.41}], "agreement": {"margin": 0.05, "all methods": {"on_each_member's_sign": {"agree": 3, "disagree": 1}, "on_each_pair's_order": {"agree": 5, "disagree": 1}}, "rev-vdW-DF2 against r²SCAN+rVV10": {"on_each_member's_sign": {"agree": 4, "disagree": 0}, "on_each_pair's_order": {"agree": 5, "disagree": 1}, "mean_difference": 0.678, "mean_absolute_difference_as_percent_of_the_mean_size": 41.3, "mean_absolute_difference_in_changes_between_members_as_percent_of_their_mean_size": 36.2}, "RPBE-D3 against r²SCAN+rVV10": {"on_each_member's_sign": {"agree": 3, "disagree": 1}, "on_each_pair's_order": {"agree": 5, "disagree": 1}, "mean_difference": 0.968, "mean_absolute_difference_as_percent_of_the_mean_size": 59.0, "mean_absolute_difference_in_changes_between_members_as_percent_of_their_mean_size": 79.4}, "HSE06-D3 against r²SCAN+rVV10": {"on_each_member's_sign": {"agree": 4, "disagree": 0}, "on_each_pair's_order": {"agree": 5, "disagree": 1}, "mean_difference": 0.273, "mean_absolute_difference_as_percent_of_the_mean_size": 16.6, "mean_absolute_difference_in_changes_between_members_as_percent_of_their_mean_size": 20.6}, "ωB97M-V against r²SCAN+rVV10": {"on_each_member's_sign": {"agree": 4, "disagree": 0}, "on_each_pair's_order": {"agree": 6, "disagree": 0}, "mean_difference": 0.095, "mean_absolute_difference_as_percent_of_the_mean_size": 5.8, "mean_absolute_difference_in_changes_between_members_as_percent_of_their_mean_size": 8.3}}}]}